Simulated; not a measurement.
{"property": "how strain changes a point defect's energies", "host": "monoclinic HfO2", "formula": "HfO2", "defect": "an interstitial H", "symbol": "H_i", "method": "Plane-wave PAW DFT, in a supercell of 144 sites with one k-point away from Γ, Gaussian smearing of 0.01 eV and no symmetry, at 0 K and without vibrations, dispersion or spin–orbit coupling. Each charge starts from its own lowest site, structure and spin, which a search of many sites, rebonded shapes and random moves had found in r²SCAN and HSE06, without strain and with an older build. HSE06 relaxed the atoms to 0.005 eV/Å without strain, and to 0.01 at each strain of the series. DD-r²SCAN and r²SCAN each moved the atoms again, without strain. Each method has its own lattice and elastic constants, and its cutoff's middle is 510 eV in HSE06, 570 eV in DD-r²SCAN and 570 eV in r²SCAN. DD-r²SCAN is a dielectric-dependent global hybrid on r²SCAN, whose 22.0% of exact exchange is the inverse of r²SCAN's optical permittivity. Each relaxed cell was searched for lower electronic states. A strained one starts from the unstrained structure and magnetic order, so another form may come lower under strain. Dipoles come from the stress less the perfect supercell's, averaged over the defect's own symmetry. Charged formation energies have Kumagai and Oba's correction, with r²SCAN's static permittivity and its slope in the strain. Their dipoles take the band edge's own slope, in place of the program's estimated offset.", "known_error": "Against measurements, and as a share of their mean size, HSE06 missed the volumes of 12 dopants in Si, Ge, GaAs and diamond by 20% on average, the pressure shifts of 16 levels in Si, Ge, GaAs and InP by 19%, and the traceless dipoles of 6 defects in Si and diamond by 26%, with every clear sign right. Most of those levels' shifts are largely the band's own. No other host was checked, and so no oxide or nitride.", "definitions": "Strain and stress are positive in tension. The conventional cell's a lies along x and its b in the plane of x and y, and tensors are listed as xx, yy, zz, yz, xz and xy. The elastic dipole is minus the formation energy's slope in the strain, with the atoms' chemical potentials fixed. The relaxation volume is that energy's slope in the pressure, where 1 Å³ is 6.24 meV/GPa. It's the crystal's change of volume at a fixed number of sites. An atom's listed neighbours are only its nearest, and may leave out bonds that are over about a tenth longer. A charged defect's values depend on where its electrons go, and have the Fermi level tied to the valence band's top unless they name the conduction band. Where a strain splits either edge, dipoles and slopes take its mean, while the series takes the highest valence state and the lowest conduction one. Under biaxial strain the crystal is a film on the named plane with a free face, and under uniaxial stress a bar along the named direction with free sides, both by linear elasticity. The values hold only for the printed form and its copies under the host's symmetry. Any form on an unlike site or along an unlike bond wasn't strained, though it can lie close in energy and have slopes of the other sign.", "notes": ["At a biaxial strain of -2% in HSE06, the charge -1 may have changed its form, as an atom moved 0.48 Å.", "At a biaxial strain of -1% in HSE06, the charge -1 may have changed its form, as an atom moved 0.32 Å."], "host_crystal": {"space_group": "P2_1/c", "a_b_c_Å": {"HSE06": [5.127, 5.174, 5.302], "DD-r²SCAN": [5.102, 5.164, 5.274], "r²SCAN": [5.113, 5.182, 5.295]}, "β_in_HSE06_degrees": 99.6, "volume_per_atom_Å3": {"HSE06": 11.56, "DD-r²SCAN": 11.42, "r²SCAN": 11.53}, "bulk_modulus_GPa": {"HSE06": 209, "DD-r²SCAN": 202, "r²SCAN": 195}, "elastic_constants_in_HSE06_GPa": {"C11": 358, "C12": 180, "C13": 107, "C15": 45, "C22": 421, "C23": 174, "C25": -9, "C33": 305, "C35": 2, "C44": 97, "C46": -11, "C55": 101, "C66": 141}, "band_gap_eV": {"HSE06": 5.72, "DD-r²SCAN": 6.59, "r²SCAN": 4.59}, "gap_under_pressure_meV_per_GPa": {"HSE06": 0.4, "DD-r²SCAN": 7.8, "r²SCAN": 5.4}, "dipole_to_add_per_unit_charge_for_the_conduction_band_in_HSE06_eV": [0.9, 1.7, -2.1, 0.0, -2.7, 0.0]}, "states": [{"charge": 1, "net_spin_μB": 0, "structure_in_HSE06": {"point_group_within_0.1_Å": "1", "in_words": "One H lies between the sites, with 1 O at 0.97 Å.", "nearest_atoms_Å": ["H 0.00 0.00 0.00", "O -0.36 0.77 0.48"]}, "Bader_charges_and_volumes_in_HSE06": "H +0.60 e and 1.6 Å³; the perfect host's Hf +2.77 e and 9.8 Å³; the perfect host's O -1.39 e and 12.5 Å³", "elastic_dipole_eV": {"HSE06": [0.0, 4.1, 1.2, -1.0, 0.5, 2.6], "DD-r²SCAN": [-0.9, 4.2, -0.3, -0.9, 0.8, 2.7], "r²SCAN": [-0.5, 4.1, 0.0, -0.9, 0.7, 2.6]}, "relaxation_volume_Å3": {"HSE06": 0.7, "DD-r²SCAN": -0.4, "r²SCAN": -0.1}, "relaxation_volume_with_the_Fermi_level_at_the_conduction_band_Å3": {"HSE06": 0.8, "DD-r²SCAN": 0.8, "r²SCAN": 0.8}, "slopes_of_the_formation_energy": {"meV_per_%_of_biaxial_strain": {"(0 0 1)": {"HSE06": -28, "DD-r²SCAN": -34, "r²SCAN": -34}}, "meV_per_%_of_strain_under_uniaxial_stress": {"[1 0 0]": {"HSE06": 20, "DD-r²SCAN": 30, "r²SCAN": 24}}}}, {"charge": -1, "net_spin_μB": 0, "structure_in_HSE06": {"point_group_within_0.1_Å": "1", "in_words": "One H lies between the sites, with 2 Hf at 1.99 to 2.01 Å, 4 O at 2.15 to 2.25 Å and 1 Hf at 2.47 Å. The host's other largest moves are O by 0.34 Å.", "nearest_atoms_Å": ["H 0.00 0.00 0.00", "Hf -0.47 -0.09 1.95", "Hf -0.01 1.93 -0.48", "O -1.22 -1.65 0.68", "O 1.36 0.76 -1.48", "O -1.83 1.03 0.47", "O 0.64 1.57 1.48", "Hf -2.22 -0.51 -0.95"]}, "Bader_charges_and_volumes_in_HSE06": "H -0.53 e and 5.8 Å³", "elastic_dipole_eV": {"HSE06": [7.5, 1.6, 0.4, 2.6, -3.2, -0.1], "DD-r²SCAN": [8.4, 1.1, 2.1, 2.8, -3.0, 0.2], "r²SCAN": [8.1, 1.2, 1.8, 2.7, -2.9, 0.2]}, "relaxation_volume_Å3": {"HSE06": 3.0, "DD-r²SCAN": 4.3, "r²SCAN": 4.2}, "relaxation_volume_with_the_Fermi_level_at_the_conduction_band_Å3": {"HSE06": 3.0, "DD-r²SCAN": 3.1, "r²SCAN": 3.3}, "slopes_of_the_formation_energy": {"meV_per_%_of_biaxial_strain": {"(0 0 1)": {"HSE06": -98, "DD-r²SCAN": -85, "r²SCAN": -85}}, "meV_per_%_of_strain_under_uniaxial_stress": {"[1 0 0]": {"HSE06": -83, "DD-r²SCAN": -94, "r²SCAN": -90}}}}], "levels": [{"transition": "(+1/-1)", "above_the_valence_band_eV": {"HSE06": 4.05, "DD-r²SCAN": 4.52, "r²SCAN": 3.24}, "growth_of_its_distance_from_the_valence_band_meV_per_GPa": {"HSE06": 7, "DD-r²SCAN": 15, "r²SCAN": 13}, "growth_of_its_distance_from_the_conduction_band_meV_per_GPa": {"HSE06": -7, "DD-r²SCAN": -7, "r²SCAN": -8}}], "agreement_of_the_methods": "Each of the defect's volumes and slopes has 3 methods. Of the 10 that aren't close to zero, they differ on the sign of 1 (the volume of the charge +1), and their range is a median 16% of the largest size. They agree on the order of the charges' volumes.", "series_in_HSE06": {"hydrostatic_pressure": {"volume_change_%": [-1.5, 0.0, 1.5], "pressure_GPa": [3.05, 0.0, -3.16], "band_gap_eV": [5.732, 5.718, 5.723], "charge_+1": {"change_in_formation_energy_meV": [2, 0, -26], "the_same_at_the_conduction_band_meV": [15, 0, -21], "mean_distance_from_H_to_its_1_nearest_O_Å": [0.973, 0.974, 0.975]}, "charge_-1": {"change_in_formation_energy_meV": [74, 0, -50], "mean_distance_from_H_to_its_2_nearest_Hf_Å": [1.98, 1.998, 2.019]}, "(+1/-1)_above_the_valence_band_eV": [4.088, 4.051, 4.039]}, "biaxial_strain_on_(0 0 1)": {"strain_%": [-2.0, -1.0, 0.0, 1.0, 2.0], "stress_GPa": [-8.91, -4.41, 0.0, 4.24, 8.28], "volume_change_per_unit_strain": 1.08, "band_gap_eV": [5.882, 5.782, 5.718, 5.67, 5.63], "rise_of_the_valence_top_beyond_its_mean_slope_meV": [-37, -8, 0, -7, -28], "charge_+1": {"change_in_formation_energy_meV": [40, 24, 0, -32, -72], "the_same_at_the_conduction_band_meV": [204, 88, 0, -80, -160], "mean_distance_from_H_to_its_1_nearest_O_Å": [0.977, 0.975, 0.974, 0.973, 0.973]}, "charge_-1": {"change_in_formation_energy_meV": [145, 95, 0, -92, -175], "mean_distance_from_H_to_its_2_nearest_Hf_Å": [2.228, 2.124, 1.998, 1.987, 1.981]}, "(+1/-1)_above_the_valence_band_eV": [4.104, 4.087, 4.051, 4.021, 4.0]}, "uniaxial_stress_along_[1 0 0]": {"strain_%": [-1.0, 0.0, 1.0], "stress_GPa": [-2.48, 0.0, 2.59], "volume_change_per_unit_strain": 0.49, "band_gap_eV": [5.737, 5.718, 5.7], "charge_+1": {"change_in_formation_energy_meV": [-23, 0, 16], "the_same_at_the_conduction_band_meV": [-4, 0, -2], "mean_distance_from_H_to_its_1_nearest_O_Å": [0.973, 0.974, 0.975]}, "charge_-1": {"change_in_formation_energy_meV": [85, 0, -81], "mean_distance_from_H_to_its_2_nearest_Hf_Å": [1.993, 1.998, 1.999]}, "(+1/-1)_above_the_valence_band_eV": [4.105, 4.051, 4.002]}}, "run_times": ["HSE06 relaxation and search for lower states of the perfect supercell, in the DFT code (144 atoms): 42 s on one H200.", "HSE06 relaxation and search for lower states, in the DFT code, 2 runs (145 atoms): 46 to 52 s each on one H200.", "HSE06 relaxations and searches for lower states under strain of the perfect supercell, in the DFT code, 2 runs (144 atoms): 76 to 92 s each on one H200.", "HSE06 relaxations and searches for lower states under strain of the perfect supercell, in the DFT code (144 atoms): 138 s on one H100.", "HSE06 relaxations and searches for lower states under strain, in the DFT code, 2 runs (145 atoms): 269 to 293 s each on one H200.", "DD-r²SCAN relaxation and search for lower states of the perfect supercell, in the DFT code (144 atoms): 56 s on one H200.", "DD-r²SCAN relaxation and search for lower states, in the DFT code, 2 runs (145 atoms): 54 to 58 s each on one H200.", "r²SCAN relaxation and search for lower states of the perfect supercell, in the DFT code (144 atoms): 178 s on 16 vCPUs (AMD EPYC).", "r²SCAN relaxation and search for lower states, in the DFT code, 2 runs (145 atoms): 113 to 135 s each on 16 vCPUs (AMD EPYC)."]}